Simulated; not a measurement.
{"formula": "Ba4YIr3O12", "space_group": "C2/m", "property": "altermagnetism and spin splitting", "method": {"name": "r²SCAN", "program": "dft", "known_error": "Its classing of a given order agreed with a second analysis for all 137 antiferromagnets in our tests, so it is as sure as the calculated order and structure."}, "notes": ["These values belong to the calculated collinear order, which may well not be the real one, and another order would have others.", "The values leave out spin–orbit coupling.", "The remaining notes are on the crystal's structure and ground state.", "The ground state's two gaps alone don't show whether spin–orbit coupling has inverted the bands.", "The magnetic orders were compared without spin–orbit coupling, which is strong on Ir, and can change which is lowest.", "r²SCAN can choose the wrong magnetic order, or give one to a crystal that really has none."], "caution": "The crystal's structure or ground state is in some doubt; see the notes after the results.", "structure": {"cell": {"a": 10.121, "b": 5.928, "c": 10.431, "beta": 110.66}, "sites": [["Ba", "4i", 0.1278, 0, 0.3859], ["Ba", "4i", 0.2833, 0, 0.8586], ["Y", "2a", 0, 0, 0], ["Ir", "2d", 0, 0.5, 0.5], ["Ir", "4i", 0.4217, 0, 0.2421], ["O", "4i", 0.2286, 0, 0.1189], ["O", "4i", 0.3798, 0, 0.6186], ["O", "8j", 0.0321, 0.2613, 0.8645], ["O", "8j", 0.1153, 0.2608, 0.6315]], "relaxed_in": "r²SCAN", "starting_structure": "a guess, made by putting other elements into another crystal's structure, and relaxing or resizing it with learned potentials"}, "values": {"is_altermagnet": false, "largest_spin_moment_within_a_sphere_μB": 0.42}, "ground_state": {"method": "r²SCAN", "program": "dft", "energy_above_hull_meV_per_atom": 0, "magnetic_order": "antiferromagnetic"}, "notes_on_the_results": {"notes": ["In the calculated order, spins are opposed in all of the Ir2–Ir2 pairs at 5.04 Å and in all at 5.80 Å. An element's sites are numbered as they come in the structure. The real crystal's pattern can be another.", "It isn't an altermagnet, since an inversion takes one spin's atoms to the other's, which makes the two spins' bands the same at every k-point. None of the orders that were searched is one.", "The remaining notes are on the crystal's structure and ground state.", "Without a U, the gap in r²SCAN of a compound with moments on an open d shell can be several times too narrow."]}}